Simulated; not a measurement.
{"property": "local vibrational modes of a defect", "host": "polar orthorhombic HfO₂", "formula": "HfO2", "defect": "C on a site of O paired with N on a site of O", "symbol": "C_O–N_O", "charge": "+1", "space_group_of_the_host": "Pca2_1", "series": ["Local modes of C on a site of O paired with another defect, in polar orthorhombic HfO₂", "Local modes of C_O–N_O in polar orthorhombic HfO₂, by charge", "Local modes of C_O–N_O(+1) across hosts"], "method": "Every value is calculated by DFT, and not measured, in the plane-wave PAW program VASP 6.6.1, and is in the meta-GGA r²SCAN unless it's under another method's name. The cell has 96 sites, on the lattice of r²SCAN in our DFT code, with one mean-value k-point, a cutoff of 500 eV and the PAW files C_GW_new, Hf_sv_GW, N_GW_new and O_GW_new. Its charge has a uniform background, and its forces no correction for that. Each run began with a rough one in PBEsol, from neutral atoms, whose mismatch in charge can set off a BRMIX warning there. The form and spin that it starts from were the lowest at this charge in HSE06, in a search of many sites, shapes and spins in our DFT code, on an earlier build, in which this charge is stable for some Fermi levels. That leaves out states whose carrier spreads into the host's bands. Such a search misses a lower form in about 4% of cases. r²SCAN relaxed that start, and moved each light atom (N#2 and C#1) by ±0.02 Å along three axes. The other force constants began as the perfect supercell's in r²SCAN, with guessed springs for new bonds. Those that a local mode needs were then calculated, by further moves along it, until at least 95% of it lay along calculated moves. That analysis is by our own code. To compare methods, the screened hybrid HSE06 and the GGAs PBEsol and RPBE were each set to relax the defect in that cell, and to move it there along the highest of those modes, up to three (only the highest of a degenerate set), allowing for a small change in their shape. All keep that one lattice. Each method's own would change its values. There is no dispersion term, spin–orbit coupling, temperature or zero-point expansion of the lattice.", "lab_check": "For modes of heavier atoms, r²SCAN passed a check against 45 measured lines in semiconductors, with none in an oxide. It found no mode for one. Its harmonic values of the rest were 2.0% off on average and 9% at worst, and its changes between defects in one host were 8% off, with the right sign in 269 of the 270 that were over 3%. HSE06 was about 2% off, and PBEsol and RPBE 3 to 4% too low. Over both H and heavier atoms, 45 isotope shifts were 4.6% off. Most of the measured lines were read in abstracts, reviews and tables, and no mode in a gap of the host's bands was among them.", "known_error": "In 95 defects in oxides, nitrides and other crystals with wide gaps, a cell of about twice this size changed local modes by 0.5% on average and 2.6% at most, but for one that relaxed otherwise. A 2×2×2 k-mesh changed those of about 120 defects by 0.2% on average and 3% at most. Harder PAW files at 950 eV changed 115 defects' modes by 0.5% on average and 7% at most. Moving every atom changed three defects' by at most 0.2%. A mode near a band's edge can count as local in one cell and not in another, and one can be missed if it's weakly localised, above all in a gap, or if it lies mostly on a displaced neighbour. Under 1,000 cm⁻¹ HSE06's values, which come from its forces, are now and then rough. ", "definitions": "A local mode here lies outside the perfect crystal's phonon bands (over 1% above their top, or in a gap and 2.5% clear of them), and has at least 30% of its kinetic energy on the light atoms and their neighbours. The defect's other atoms may have modes of their own, which are given apart, and only where they were calculated and lie over 2% above the bands. The point group is that of the atoms within about 3 Å of the defect, to 0.05 Å. Modes that it makes degenerate are given as one, at their mean, since the cell's shape and its k-points can split them, and can lower the point group too. Wavenumbers are harmonic unless they're called anharmonic, and are for each element's commonest isotope. Whether a mode shows in infrared absorption or Raman scattering isn't calculated. A light atom's force constants and own wavenumbers are with every other atom held, along its three principal axes, and aren't lines of a spectrum. Its quartiles are those of the wavenumbers among which its kinetic energy along that axis is shared once all atoms move. Inside the host's bands these are rough, since they rest mostly on the perfect crystal's force constants, and are no sharp lines. A small v is a vacancy.", "structure_in_r²SCAN": {"shape": "One C lies 0.75 Å from a 4-fold site of O, with 1 N at 1.33 Å, 4 Hf at 2.18 to 2.85 Å and 5 O at 2.57 to 2.81 Å. One N lies 0.49 Å from a 4-fold site of O, with 1 C at 1.33 Å, 4 Hf at 2.16 to 2.62 Å and 3 O at 2.70 to 2.75 Å. Those two atoms are 1.33 Å apart.", "point_group": "C1", "atoms_Å": {"C#1": "0.000 0.000 0.000", "N#2": "0.208 0.127 1.304", "Hf#3": "1.840 -1.049 0.526", "Hf#4": "-1.245 1.676 0.677", "Hf#5": "1.307 1.462 2.994", "Hf#6": "-1.352 -0.841 -1.947", "O#7": "0.685 2.467 -0.186", "O#8": "-1.810 -1.817 -0.151", "Hf#9": "-1.410 -0.927 3.069", "Hf#10": "1.332 1.584 -1.953"}, "largest_force_left_eV/Å": 0.005}, "electrons_in_r²SCAN": {"net_spin_μB": 0, "least_gap_within_one_spin_at_the_k_point_eV": 1.6, "energies_of_other_net_spins_above_it_unrelaxed_eV": {"2 μB": 1.06}}, "top_of_the_host's_phonon_bands_in_r²SCAN": "786 cm⁻¹, from the force constants of a perfect cell of 144 sites. Those lack the long-range field of the longest longitudinal optical waves, which may lie higher, or in a gap. Without that field a gap among the optical bands can also close, and a mode in it then isn't listed.", "local_modes": [{"r²SCAN_wavenumber_cm⁻¹": 1344, "degeneracy": 1, "lies": "71% above the host's phonon bands", "motion": "It mainly stretches N#2–C#1.", "shares_of_its_kinetic_energy": {"C#1": 0.54, "N#2": 0.46}, "moves_for_a_longest_of_1": {"C#1": "-0.16 -0.11 -0.98", "N#2": "0.13 0.10 0.83"}, "changes_of_bonds_with_those_moves": {"C#1–N#2": 1.85, "N#2–Hf#3": 0.27, "N#2–Hf#4": 0.25, "N#2–Hf#5": -0.7, "N#2–Hf#9": -0.44, "C#1–Hf#3": 0.33, "C#1–Hf#4": 0.3, "C#1–Hf#6": -0.89, "C#1–O#8": -0.24, "C#1–Hf#10": -0.54}, "isotopes_in_r²SCAN": [{"change": "¹⁵N in place of ¹⁴N at N#2", "wavenumber_cm⁻¹": 1324, "shift_cm⁻¹": -20.5}, {"change": "¹³C in place of ¹²C at C#1", "wavenumber_cm⁻¹": 1316, "shift_cm⁻¹": -28.3}], "by_method_cm⁻¹": {"r²SCAN": 1344, "HSE06": 1402, "PBEsol": 1332, "RPBE": 1309}, "methods'_range_as_%_of_their_mean": 6.9}], "light_atoms_in_r²SCAN": [{"atom": "N#2", "neighbours_Å": {"C#1": 1.327, "Hf#3": 2.157, "Hf#4": 2.214, "Hf#5": 2.418, "Hf#9": 2.616}, "principal_axes": [{"axis": "0.13 0.15 0.98", "force_constant_eV/Å²": 45.9, "own_wavenumber_cm⁻¹": 944, "quartiles_cm⁻¹": [320, 480, 1340]}, {"axis": "-0.81 0.58 0.02", "force_constant_eV/Å²": 19.2, "own_wavenumber_cm⁻¹": 611, "quartiles_cm⁻¹": [580, 620, 670]}, {"axis": "0.57 0.80 -0.20", "force_constant_eV/Å²": 6.67, "own_wavenumber_cm⁻¹": 360, "quartiles_cm⁻¹": [250, 320, 410]}]}, {"atom": "C#1", "neighbours_Å": {"N#2": 1.327, "Hf#3": 2.182, "Hf#4": 2.195, "Hf#6": 2.515, "O#7": 2.567, "O#8": 2.569, "Hf#10": 2.846}, "principal_axes": [{"axis": "0.19 0.10 0.98", "force_constant_eV/Å²": 45.8, "own_wavenumber_cm⁻¹": 1019, "quartiles_cm⁻¹": [320, 1340, 1340]}, {"axis": "-0.78 0.62 0.08", "force_constant_eV/Å²": 21.7, "own_wavenumber_cm⁻¹": 701, "quartiles_cm⁻¹": [680, 710, 750]}, {"axis": "0.60 0.77 -0.19", "force_constant_eV/Å²": 6.71, "own_wavenumber_cm⁻¹": 390, "quartiles_cm⁻¹": [320, 380, 440]}]}], "bonds_by_method_Å": {"C#1–N#2": {"r²SCAN": 1.327, "HSE06": 1.318, "PBEsol": 1.331, "RPBE": 1.339}}, "host_crystal": {"primitive_cell_Å": ["0.0000 5.0301 0.0000", "0.0000 0.0000 5.0588", "5.2461 0.0000 0.0000"], "supercell_matrices": {"96 sites": [[0, 0, 2], [1, 2, 0], [-2, 0, 1]]}}, "run_times": ["r²SCAN relaxation, force constants and local modes, in VASP, in the small cell (96 atoms): 1,700 s on 32 vCPUs (AMD EPYC).", "HSE06 relaxation and displacements, in VASP, in the small cell (96 atoms): 4,655 s on 32 vCPUs (AMD EPYC).", "PBEsol relaxation and displacements, in VASP, in the small cell (96 atoms): 1,020 s on 16 vCPUs (AMD EPYC).", "RPBE relaxation and displacements, in VASP, in the small cell (96 atoms): 687 s on 16 vCPUs (AMD EPYC).", "r²SCAN single point at another spin, in VASP, in the small cell (96 atoms): 264 s on 32 vCPUs (Intel Xeon)."]}